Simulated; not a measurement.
{"formula": "Gd3Rh2Cd3", "space_group": "P-62m", "property": "magnetic ground state among collinear orders", "method": {"name": "r²SCAN", "program": "dft", "known_error": "On compounds whose moments are Gd's in our tests, it told rightly whether a magnet has a net moment or is an antiferromagnet in 74 of 88, and gave a net moment to 14 of the 68 antiferromagnets. Its competing phases and elements may have used any of our builds. Put on one zero, their energies agreed within 0.13 meV per atom in nine of ten, but about one magnetic run in fifty ended in another state."}, "notes": ["The moments are spins alone, and a site's is that within a sphere whose radius is about 0.4 of its atom's shortest bond.", "The polarisation is averaged over about 0.1 eV.", "r²SCAN can choose the wrong magnetic order in a metal."], "caution": "Some of these results are doubtful; see the notes after them.", "values": {"magnetic_order": "ferromagnetic", "kind_of_order_is_decided_in_this_method": true, "net_moment_μB_per_formula_unit": 22.56, "magnetisation_T": 1.44, "site_moments_μB": {"Gd": 7.14, "Rh": -0.08, "Cd": 0.04}, "spin_polarisation_at_fermi_level_percent": 8, "list_of_orders": [{"order": "parallel spins", "energy_meV_per_magnetic_atom": 0}, {"order": "spins opposed in all of the Gd–Gd pairs at 3.74 Å, 2/3 at 3.89 Å and 2/3 at 5.52 Å", "energy_meV_per_magnetic_atom": 5.9}, {"order": "spins opposed in half of the Gd–Gd pairs at 3.74 Å, none at 3.89 Å and none at 5.52 Å", "energy_meV_per_magnetic_atom": 19.2}, {"order": "spins opposed in none of the Gd–Gd pairs at 3.74 Å, 2/3 at 3.89 Å and 2/3 at 5.52 Å", "energy_meV_per_magnetic_atom": 23}]}, "structure": {"cell": {"a": 7.522, "c": 3.736}, "sites": [["Gd", "3f", 0.4236, 0, 0], ["Rh", "2d", "1/3", "2/3", 0.5], ["Cd", "3g", 0.7707, 0, 0.5]], "relaxed_in": "r²SCAN", "starting_structure": "a guess, made by putting other elements into another crystal's structure, and relaxing or resizing it with learned potentials"}, "ground_state": {"method": "r²SCAN", "program": "dft", "energy_above_hull_meV_per_atom": 1}, "notes_on_the_results": {"notes": ["By their coarse meshes of k-points, the list's energies can be several meV off.", "This is the lowest state found from eight collinear starts. The list's distances and energies, per Gd, are from rougher runs with fewer k-points, on the structure relaxed from parallel spins. With the two compared states relaxed and with the full k-points, the best other state lies 8.4 meV per Gd higher. The list leaves out further states, from +24 up."]}}